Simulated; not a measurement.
{"material": "Immm LiC(101) on F-43m GaAs(110)", "family": "junctions of semiconductors and insulators", "design": {"substrate": "GaAs", "film": "LiC", "fit": 1}, "method": "One abrupt interface between two stoichiometric slabs in vacuum, at 0 K, with the film strained to the substrate. Indices are on the axes of each space group's standard setting. Each crystal was relaxed beforehand in r²SCAN+rVV10 in VASP. The learned potential PET-MAD ranked its faces and endings, and with D3 chose the arrangement, and but for magnetic metals and some other magnets set the film's thinning and inner displacements and each slab's far face, which DFT holds as they are. r²SCAN+rVV10 in our DFT code (PAW, 480 eV, dipole correction) relaxed up to 6 Å on each side of the interface, and the same atoms of each slab alone, for up to three pairs of endings. The values are those of the pair with the highest work of separation less the cost of its two cuts, which is the potential's less what the bare slabs gain in DFT. Band edges are those of the unstrained bulk crystals in HSE06, plus any spin–orbit shift from r²SCAN in VASP, lined up by the atoms' potentials in each slab's middle, and followed to the interface along any field there.", "check_against_measurements": {"summary": "The valence offsets were compared with published measurements on 103 pairs, whatever face was measured, and the conduction offsets on 40, many of them derived from measured gaps. They were 0.91 and 0.93 eV off (root mean square). Half of the valence offsets were within 0.38 eV, but 19 missed by over 1 eV, and the worst by 3.9 eV. Sorted afterwards, those with a face that is said to be made neutral by a partly filled plane, or with a warning of a field, did no better than predicting no change, and those with a gap of over 6 eV were about 1.2 eV off. The work and the dipole are unchecked. About a fifth of the library was added after this comparison: most of its magnets, ordered alloys and semimetals, every crystal of over 24 atoms, and those with Pr, Nd or a noble gas.", "properties": {"valence offset": {"bar": "missed, with a mean error in a change of 0.92 eV, against a bar of 0.35 and 1.76 for predicting no change", "least_change_taken_as_resolved": "0.95 eV"}, "conduction offset": {"bar": "missed, with a mean error in a change of 0.70 eV, against a bar of 0.35 and 1.42 for predicting no change", "least_change_taken_as_resolved": "0.95 eV"}}}, "known_limit": "Our DFT code often warns that a k-mesh, which is shifted off Γ, lacks the crystal's symmetry. For 107 bulk crystals with that warning, the HSE06 gaps were within 0.1 eV of VASP's. Its effect on the slabs is untested.", "warnings": ["Nothing tests how far the two crystals would react in time, or whether this interface could be grown. Other faces, endings or oxygen contents can give very different values."], "caution": "Some of these results are doubtful; see the notes after them.", "substrate": {"formula": "GaAs", "space_group": "F-43m", "lattice_lengths_A": [5.65, 5.65, 5.65], "face": "(110)", "cells_in_the_ending": 1, "outer_planes_before_relaxing": "GaAs, GaAs at 2.0 Å", "on_the_relaxed_bare_face": "each element's outermost atom lies at a depth of 0.0 Å for As and 0.7 Å for Ga", "hse06_gap_eV": 1.31, "r2scan_rvv10_gap_without_spin_orbit_coupling_eV": 1.02, "spin_orbit_coupling_included": true, "bare_ionisation_energy_eV": 5.17, "bare_electron_affinity_eV": 3.87}, "film": {"formula": "LiC", "space_group": "Immm", "lattice_lengths_A": [3.582, 4.812, 5.329], "face": "(101)", "cells_in_the_ending": 1, "outer_planes_before_relaxing": "Li, C₂ at 0.7 Å, Li at 1.4 Å, Li at 3.0 Å", "on_the_relaxed_bare_face": "each element's outermost atom lies at a depth of 0.0 Å for Li and 0.5 Å for C", "note": "The lattice lengths are the unstrained crystal's, and the bare levels the strained film's.", "hse06_gap_eV": 4.64, "r2scan_rvv10_gap_without_spin_orbit_coupling_eV": 3.68, "spin_orbit_coupling_included": false, "bare_ionisation_energy_eV": 6.25, "bare_electron_affinity_eV": 1.6}, "fit": "3 cells of LiC(101) on 2 of GaAs(110), with [11-1] along [1-10], in 45.1 Å² and 132 atoms; the film is strained by +1.6% and −4.1% in the plane and +0.7% along its normal", "values": {"valence_offset_eV": -2.38, "conduction_offset_eV": 0.96, "work_of_separation_J_per_m2": 0.54, "shortest_distance_across_A": 2.03, "interface_dipole_eV": -1.3, "alignment": "straddling (type I), with the lower conduction edge in GaAs and the higher valence edge in GaAs"}, "standard_errors": {}, "definitions": {"valence_offset_eV": "The film's valence edge less the substrate's.", "conduction_offset_eV": "The film's conduction edge less the substrate's.", "work_of_separation_J_per_m2": "The energy to part the interface into two relaxed slabs, with the film still strained.", "shortest_distance_across_A": "The shortest distance between an atom of the substrate and one of the film.", "interface_dipole_eV": "How far joining raises the film's levels against the substrate's, from where a common vacuum level puts them."}, "search": ["the learned potential PET-MAD, with D3's dispersion, relaxed 32 placings, and has a work of separation of 0.51 J/m² for this one", "GaAs ends, before relaxing and in one cell of its face, in GaAs, GaAs at 2.0 Å", "LiC ends, before relaxing and in one cell of its face, in Li, C₂ at 0.7 Å, Li at 1.4 Å, Li at 3.0 Å"], "other_endings": [], "bonding": "shortest distance across 2.03 Å (C–Ga, the film's atom first); contacts within 1.17 times their covalent radii and 0.7 Å of both atoms' shortest: C–Ga 2.2 per nm² at 2.03 Å, Li–As 4.4 per nm² at 2.56–2.76 Å", "structure": {"cell_A": [[3.995, 0.0, 0.0], [0.0, 11.299, 0.0], [0.0, 0.0, 57.6]], "symbols": "Ga As Ga As Ga As Ga As Ga As Ga As Ga As Ga As Ga As Ga As Ga As Ga As Ga As Ga As Ga As Ga As Ga As Ga As Ga As Ga As Ga As Ga As Ga As Ga As Li C C Li Li C C Li Li C C Li Li C C Li Li C C Li Li C C Li Li C C Li Li C C Li Li C C Li Li C C Li Li C C Li Li C C Li Li C C Li Li C C Li Li C C Li Li C C Li Li C C Li Li C C Li Li C C Li Li C C Li Li C C Li", "substrate_atoms": 48, "positions_from_the_learned_potential_A": [[1.99, 2.42, 7.38], [3.99, 1.23, 6.71], [3.99, 0.01, 8.87], [1.99, 4.25, 8.97], [2.0, 2.81, 10.97], [3.99, 1.39, 10.93], [0.0, 0.0, 12.95], [2.0, 4.24, 12.95], [2.0, 2.82, 14.94], [0.0, 1.41, 14.94], [0.0, 0.0, 16.94], [2.0, 4.24, 16.94], [2.0, 2.82, 18.94], [0.0, 1.41, 18.94], [0.0, 0.0, 20.94], [2.0, 4.24, 20.94], [2.0, 2.82, 22.93], [0.0, 1.41, 22.93], [0.0, 0.01, 24.96], [2.0, 4.22, 24.93], [1.99, 2.8, 26.94], [3.98, 1.39, 26.99], [0.0, 11.16, 28.95], [2.0, 4.1, 29.08], [1.99, 8.07, 7.38], [3.99, 6.88, 6.71], [3.99, 5.66, 8.87], [1.99, 9.9, 8.97], [2.0, 8.46, 10.97], [3.99, 7.04, 10.93], [0.0, 5.65, 12.95], [2.0, 9.89, 12.95], [2.0, 8.47, 14.94], [0.0, 7.06, 14.94], [0.0, 5.65, 16.94], [2.0, 9.89, 16.94], [2.0, 8.47, 18.94], [0.0, 7.06, 18.94], [0.0, 5.65, 20.94], [2.0, 9.89, 20.94], [2.0, 8.47, 22.93], [0.0, 7.06, 22.93], [3.99, 5.63, 24.9], [2.0, 9.89, 24.92], [2.0, 8.54, 26.97], [0.01, 7.1, 26.88], [0.0, 5.3, 28.44], [1.98, 9.76, 29.02], [1.15, 3.49, 50.89], [2.5, 5.21, 50.33], [3.23, 4.2, 50.35], [0.62, 5.95, 49.62], [2.73, 4.63, 48.07], [2.8, 2.61, 47.34], [0.86, 5.37, 47.33], [0.93, 3.36, 46.62], [0.37, 5.8, 45.08], [0.37, 3.74, 44.35], [1.23, 2.85, 44.36], [2.56, 4.56, 43.63], [0.69, 3.21, 42.09], [2.02, 4.92, 41.36], [2.89, 4.02, 41.37], [0.23, 5.73, 40.64], [2.35, 4.38, 39.1], [2.35, 2.32, 38.37], [0.55, 5.19, 38.38], [0.55, 3.14, 37.65], [3.89, 5.68, 36.1], [0.05, 3.57, 35.45], [0.71, 2.52, 35.33], [2.12, 4.38, 34.77], [0.28, 2.98, 33.13], [1.59, 4.78, 32.55], [2.39, 3.82, 32.59], [3.66, 5.47, 31.95], [3.81, 11.02, 50.89], [1.17, 1.45, 50.33], [1.9, 0.44, 50.35], [3.29, 2.18, 49.62], [1.4, 0.86, 48.07], [1.47, 10.15, 47.34], [3.52, 1.6, 47.33], [3.6, 10.89, 46.62], [3.03, 2.04, 45.08], [3.03, 11.28, 44.35], [3.89, 10.38, 44.36], [1.23, 0.79, 43.63], [3.36, 10.74, 42.09], [0.69, 1.15, 41.36], [1.56, 0.25, 41.37], [2.89, 1.97, 40.64], [1.02, 0.62, 39.1], [1.02, 9.85, 38.37], [3.21, 1.43, 38.38], [3.22, 10.67, 37.65], [2.64, 1.66, 36.02], [2.55, 10.95, 34.6], [3.27, 10.55, 35.53], [0.68, 0.61, 34.21], [2.62, 10.8, 32.44], [0.15, 0.74, 30.77], [0.38, 1.01, 31.97], [2.27, 2.26, 31.13], [2.48, 7.26, 50.89], [3.84, 8.98, 50.33], [0.57, 7.97, 50.35], [1.95, 9.72, 49.62], [0.06, 8.39, 48.07], [0.14, 6.38, 47.34], [2.19, 9.14, 47.33], [2.27, 7.12, 46.62], [1.7, 9.57, 45.08], [1.7, 7.51, 44.35], [2.56, 6.62, 44.36], [3.9, 8.33, 43.63], [2.02, 6.98, 42.09], [3.35, 8.68, 41.36], [0.22, 7.79, 41.37], [1.56, 9.5, 40.64], [3.68, 8.15, 39.1], [3.68, 6.09, 38.37], [1.88, 8.96, 38.38], [1.88, 6.9, 37.65], [1.17, 9.59, 36.11], [1.25, 7.55, 35.34], [1.96, 6.52, 35.41], [3.31, 8.41, 34.55], [1.47, 6.86, 33.15], [2.91, 8.66, 32.27], [3.54, 7.58, 32.31], [1.02, 8.74, 31.18]], "relaxed_positions_A": [[1.99, 2.42, 7.38], [3.99, 1.23, 6.71], [3.99, 0.01, 8.87], [1.99, 4.25, 8.97], [2.0, 2.81, 10.97], [3.99, 1.39, 10.93], [0.0, 0.0, 12.95], [2.0, 4.24, 12.95], [2.0, 2.82, 14.94], [0.0, 1.41, 14.94], [0.0, 0.0, 16.94], [2.0, 4.24, 16.94], [2.0, 2.82, 18.94], [0.0, 1.41, 18.94], [0.0, 0.0, 20.94], [2.0, 4.24, 20.94], [2.0, 2.82, 22.93], [0.0, 1.41, 22.93], [0.0, 0.01, 24.96], [2.0, 4.22, 24.93], [2.0, 2.8, 26.94], [3.99, 1.39, 27.0], [0.01, 11.18, 28.96], [2.02, 4.09, 29.08], [1.99, 8.07, 7.38], [3.99, 6.88, 6.71], [3.99, 5.66, 8.87], [1.99, 9.9, 8.97], [2.0, 8.46, 10.97], [3.99, 7.04, 10.93], [0.0, 5.65, 12.95], [2.0, 9.89, 12.95], [2.0, 8.47, 14.94], [0.0, 7.06, 14.94], [0.0, 5.65, 16.94], [2.0, 9.89, 16.94], [2.0, 8.47, 18.94], [0.0, 7.06, 18.94], [0.0, 5.65, 20.94], [2.0, 9.89, 20.94], [2.0, 8.47, 22.93], [0.0, 7.06, 22.93], [4.0, 5.63, 24.9], [2.0, 9.89, 24.93], [2.0, 8.54, 26.97], [0.01, 7.1, 26.88], [0.02, 5.28, 28.42], [2.0, 9.77, 29.03], [1.15, 3.48, 50.91], [2.5, 5.21, 50.35], [3.23, 4.2, 50.37], [0.62, 5.94, 49.64], [2.72, 4.62, 48.09], [2.79, 2.61, 47.37], [0.86, 5.36, 47.35], [0.93, 3.35, 46.64], [0.36, 5.8, 45.1], [0.36, 3.74, 44.37], [1.23, 2.84, 44.38], [2.56, 4.55, 43.65], [0.69, 3.2, 42.11], [2.02, 4.91, 41.38], [2.88, 4.02, 41.39], [0.22, 5.73, 40.66], [2.35, 4.38, 39.12], [2.34, 2.31, 38.39], [0.55, 5.19, 38.4], [0.55, 3.13, 37.67], [3.88, 5.67, 36.1], [0.03, 3.56, 35.45], [0.72, 2.52, 35.35], [2.11, 4.38, 34.78], [0.26, 2.98, 33.13], [1.6, 4.79, 32.56], [2.38, 3.83, 32.57], [3.67, 5.5, 31.93], [3.81, 11.02, 50.91], [1.17, 1.44, 50.35], [1.89, 0.43, 50.37], [3.28, 2.18, 49.64], [1.39, 0.85, 48.09], [1.46, 10.14, 47.37], [3.52, 1.6, 47.35], [3.59, 10.88, 46.64], [3.03, 2.03, 45.1], [3.02, 11.27, 44.37], [3.89, 10.38, 44.38], [1.23, 0.79, 43.65], [3.35, 10.74, 42.11], [0.69, 1.14, 41.38], [1.55, 0.25, 41.39], [2.89, 1.96, 40.66], [1.01, 0.61, 39.12], [1.01, 9.85, 38.39], [3.21, 1.42, 38.4], [3.21, 10.66, 37.67], [2.64, 1.66, 36.03], [2.54, 10.94, 34.61], [3.28, 10.55, 35.54], [0.68, 0.61, 34.2], [2.59, 10.81, 32.42], [0.17, 0.74, 30.79], [0.38, 1.02, 31.99], [2.28, 2.24, 31.11], [2.48, 7.25, 50.91], [3.83, 8.97, 50.35], [0.56, 7.96, 50.37], [1.95, 9.71, 49.64], [0.06, 8.39, 48.09], [0.13, 6.37, 47.37], [2.19, 9.13, 47.35], [2.26, 7.12, 46.64], [1.69, 9.56, 45.1], [1.69, 7.5, 44.37], [2.56, 6.61, 44.38], [3.89, 8.32, 43.65], [2.02, 6.97, 42.11], [3.35, 8.68, 41.38], [0.22, 7.78, 41.39], [1.55, 9.49, 40.66], [3.68, 8.14, 39.12], [3.68, 6.08, 38.39], [1.88, 8.95, 38.4], [1.88, 6.9, 37.67], [1.17, 9.59, 36.13], [1.24, 7.54, 35.36], [1.95, 6.51, 35.42], [3.32, 8.42, 34.56], [1.45, 6.86, 33.18], [2.89, 8.67, 32.27], [3.53, 7.6, 32.34], [1.02, 8.72, 31.14]], "largest_force_eV_per_A": 0.031}, "notes_on_the_results": {"warnings": ["The joined cell has rearranged, moving an atom of C in LiC by 1.6 Å, and another search could end elsewhere."]}, "run_times": ["structure search with the learned potential PET-MAD and D3 (132 atoms): 296 s on 16 vCPUs (Intel Xeon).", "r²SCAN+rVV10 potentials and edges of a bulk crystal in our DFT code, 2 runs (2 to 4 atoms): 5 to 9 s each on 16 vCPUs (AMD EPYC, Intel Xeon).", "HSE06 band edges of a bulk crystal in our DFT code, 2 runs (2 to 4 atoms): 4 to 11 s each on 16 vCPUs (AMD EPYC, Intel Xeon).", "r²SCAN+rVV10 relaxation of a slab in our DFT code, 3 runs (48 to 132 atoms): 29 to 174 s each on 16 vCPUs (AMD EPYC).", "r²SCAN+rVV10 single point of a slab in our DFT code, 3 runs (48 to 132 atoms): 16 to 99 s each on 16 vCPUs (AMD EPYC)."]}